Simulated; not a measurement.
{"formula": "Cs2RuTe3O12", "space_group": "R-3m", "property": "orbital make-up of the electronic states", "method": {"name": "r²SCAN, with Löwdin's projections of the states", "program": "our DFT code", "known_error": "In our tests on 61 crystals, our DFT code and VASP agreed within 0.05 eV on a centre and 1 point on a share nine times in ten, but another choice of orbitals often changes a share by 10 to 60% of itself, and typically moves a centre by 0.1 eV, or by 0.3 for an early metal's d and 0.7 for a metal's p."}, "notes": ["Our DFT code projects the states on free atoms' orbitals, made orthogonal by Löwdin's method, and our own script averages over energy, so counts and shares are approximate.", "A shell's centre is the mean energy of the middle 80% of its filled states, over all its element's atoms, and its marks are the means around their 10% and 90% points. Its count includes its share of the bonds, so a formally empty shell has one too.", "What a shell has below the lowest energy that is counted, as in the 2s bands of N, O and F, is left out, so its count can be short.", "Energies are from the valence-band top, and states are counted down to −12 eV, or −17 for Cs 5p and Te 5s. A shell may have gaps between its marks, so its centre is a mean and needn't be a level. Weight in a distant band can pull a mark far out, and the centre too.", "The shares of the highest filled and the lowest empty state are means over any states that are degenerate with them. Those within 0.3 eV can differ, since a flatter band nearby can outweigh that state.", "The rest of the states lies in shells that aren't named, such as most elements' outer s, or in no orbital, as between the atoms. Most metals' empty p shells aren't projected on, so their neighbours' counts and shares take in part of that weight.", "The empty d shell of Cs isn't projected on, so the other atoms' shares take in part of that weight.", "These states are calculated without spin–orbit coupling, which would split Cs 5p and Te 5p.", "The remaining notes are on the crystal's structure and ground state.", "The magnetic orders were compared without spin–orbit coupling, which is strong on Ru, and can change which is lowest.", "r²SCAN can choose the wrong magnetic order, or give one to a crystal that really has none."], "caution": "The crystal's structure or ground state is in some doubt; see the notes after the results.", "values": {"filled_shells": {"Cs 5p": {"electrons_per_atom": 6.0, "centre_eV": -7.03, "lower_mark_eV": -7.4, "upper_mark_eV": -5.5}, "Ru 4d": {"electrons_per_atom": 5.7, "centre_eV": -3.54, "lower_mark_eV": -7.3, "upper_mark_eV": -0.4}, "Te 5s": {"electrons_per_atom": 0.7, "centre_eV": -11.15, "lower_mark_eV": -12.7, "upper_mark_eV": -5.1}, "Te 5p": {"electrons_per_atom": 1.2, "centre_eV": -7.16, "lower_mark_eV": -9.3, "upper_mark_eV": -4.1}, "O 2p": {"electrons_per_atom": 4.9, "centre_eV": -3.87, "lower_mark_eV": -7.5, "upper_mark_eV": -2.0}}, "shares_within_0.3_eV_of_the_valence_band_top_percent": {"Ru 4d": 58, "O 2p": 31, "Te 5s": 5, "Te 5p": 1, "the rest": 4}, "shares_within_0.3_eV_of_the_conduction_band_bottom_percent": {"Ru 4d": 60, "O 2p": 30, "Te 5s": 3, "Te 5p": 2, "the rest": 4}, "shares_of_the_highest_filled_state_percent": {"Ru 4d": 60, "O 2p": 31, "Te 5s": 4, "Te 5p": 1, "the rest": 4}, "shares_of_the_lowest_empty_state_percent": {"Ru 4d": 55, "O 2p": 29, "Te 5s": 6, "Te 5p": 4, "the rest": 6}}, "structure": {"cell": {"a": 7.27, "c": 17.356}, "sites": [["Cs", "6c", 0, 0, 0.3743], ["Ru", "3a", 0, 0, 0], ["Te", "9d", 0.5, 0, 0.5], ["O", "18h", 0.1296, 0.8704, 0.1897], ["O", "18h", 0.1333, 0.8667, 0.9399]], "relaxed_in": "r²SCAN", "starting_structure": "a guess, made by putting other elements into another crystal's structure, and relaxing or resizing it with learned potentials"}, "ground_state": {"method": "r²SCAN", "program": "our DFT code", "energy_above_hull_meV_per_atom": 0, "magnetic_order": "antiferromagnetic"}, "notes_on_the_results": {"notes": ["The highest energy at which Cs 5p holds most of the states is −6.82 eV, with no empty range between that and the next filled states.", "The remaining notes are on the crystal's structure and ground state.", "Without a U, the gap in r²SCAN of a compound with moments on an open d shell can be several times too narrow."]}, "run_times": {"this_property": ["Our DFT code, r²SCAN single point with density of states (36 atoms, 5×5×5 k-mesh, 9×9×9 k-mesh for the density of states, spin-polarised): 3.1 min on 16 vCPUs (Intel Xeon)."]}}